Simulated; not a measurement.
{"formula": "Sr2Ca3Sb4", "space_group": "P2_1/c", "property": "Seebeck coefficient against doping and temperature", "of": {"carriers": "holes"}, "method": {"name": "Boltzmann equation at a constant relaxation time, on r²SCAN's bands with spin–orbit coupling and without rVV10", "program": "The DFT code and BoltzTraP2 26.3.1", "known_error": "In our tests on 18 doped crystals with gaps under 1 eV in r²SCAN, it missed 76 measured coefficients by 24 μV/K in the median, and nine in ten by under 100. Our checks add no k-points between the lines that a note describes, so a value can occasionally be off by several times what they show, above all where many bands cross near an edge, as in a supercell."}, "notes": ["The undoped values hang on the gap, and the coefficient above all on the assumption that electrons and holes have the same relaxation time.", "Each mass is that of one parabolic band with as many holes and the same conductivity or Seebeck coefficient. Those are of the holes alone, and count the undoped crystal's own among them.", "The values without an axis are for grains of all orientations side by side. In so low a symmetry the axes are the conductivity's principal ones, which are found anew at each doping and temperature.", "While one sign of carrier conducts, the coefficient depends on how the relaxation time changes with energy, and not on its length. The second set of values has scattering in proportion to the density of states, which in doped crystals missed measurements by more, nearly always falling short, and sometimes had the wrong sign.", "Doping only moves the Fermi level in the static crystal's bands, which is crude at 10²¹ per cm³. Phonon drag and polarons are left out, and whether the crystal can be so doped or so heated isn't calculated."], "caution": "Some of these results are doubtful; see the notes after them.", "structure": {"cell": {"a": 8.905, "b": 8.387, "c": 8.32, "beta": 112.99}, "sites": [["Sr", "4e", 0.3175, 0.186, 0.4519], ["Ca", "2a", 0, 0, 0], ["Ca", "4e", 0.277, 0.6522, 0.2826], ["Sb", "4e", 0.0053, 0.1234, 0.623], ["Sb", "4e", 0.4012, 0.5405, 0.6766]], "relaxed_in": "r²SCAN+rVV10", "starting_structure": "a guess, made by putting other elements into another crystal's structure, and relaxing or resizing it with learned potentials"}, "values": {"net_doping_per_cm3": [1e+18, 1e+19, 1e+20, 1e+21], "seebeck_coefficient_microvolt_per_K": {"300 K": [352, 321, 153, 55], "600 K": [null, null, 214, 96], "900 K": [-94, -82, 35, 115]}, "seebeck_coefficient_with_scattering_by_density_of_states_microvolt_per_K": {"300 K": [419, 255, 83, 3], "600 K": [null, 147, 153, 31], "900 K": [-20, -10, 65, 55]}, "seebeck_coefficient_by_axis_microvolt_per_K": {"best conducting": {"300 K": [457, 331, 163, 61], "600 K": [null, null, 251, 102], "900 K": [null, null, 164, 124]}, "second": {"300 K": [null, 310, 140, 27], "600 K": [-348, -309, 168, 65], "900 K": [-293, -291, -243, 84]}, "third": {"300 K": [80, 294, 123, 41], "600 K": [null, null, 76, 76], "900 K": [null, null, null, 74]}}, "conductivity_over_relaxation_time_1e18_per_ohm_m_s": {"300 K": [0.049, 0.37, 3.3, 22], "600 K": [1.2, 1.2, 2.8, 19], "900 K": [4.5, 4.5, 4.6, 16]}, "conductivity_over_relaxation_time_by_axis_1e18_per_ohm_m_s": {"best conducting": {"300 K": [0.087, 0.72, 6.6, 52], "600 K": [1.7, 1.8, 5.9, 45], "900 K": [6.6, 6.6, 7.9, 38]}, "second": {"300 K": [0.03, 0.22, 1.9, 8.8], "600 K": [1.2, 1.0, 1.4, 7.2], "900 K": [4.8, 4.6, 3.3, 6.1]}, "third": {"300 K": [0.029, 0.17, 1.4, 4.7], "600 K": [null, 0.68, 1.1, 4.4], "900 K": [null, 2.2, 2.4, 4.1]}}, "undoped_seebeck_coefficient_microvolt_per_K": {"300 K": null, "600 K": null, "900 K": -95}, "undoped_seebeck_coefficient_with_scattering_by_density_of_states_microvolt_per_K": {"300 K": 393, "600 K": null, "900 K": -21}, "undoped_seebeck_coefficient_by_axis_microvolt_per_K": {"best conducting": {"300 K": null, "600 K": null, "900 K": null}, "second": {"300 K": -457, "600 K": -351, "900 K": -294}, "third": {"300 K": null, "600 K": null, "900 K": null}}, "undoped_conductivity_over_relaxation_time_1e18_per_ohm_m_s": {"300 K": 0.031, "600 K": 1.2, "900 K": 4.5}, "undoped_conductivity_over_relaxation_time_by_axis_1e18_per_ohm_m_s": {"best conducting": {"300 K": 0.043, "600 K": 1.7, "900 K": 6.6}, "second": {"300 K": 0.032, "600 K": 1.2, "900 K": 4.9}, "third": {"300 K": null, "600 K": null, "900 K": null}}, "undoped_carriers_of_each_sign_per_cm3": {"300 K": 4.2e+17, "600 K": 1.9e+19, "900 K": 8.8e+19}, "fermi_level_below_the_valence_band_top_eV": {"300 K": [-0.09, -0.03, 0.05, 0.19], "600 K": [-0.1, -0.08, 0.0, 0.17], "900 K": [-0.09, -0.09, -0.05, 0.14]}, "conductivity_mass_in_electron_masses": {"300 K": [0.75, 0.76, 0.86, 1.3], "600 K": [1.0, 1.0, 1.1, 1.5], "900 K": [1.4, 1.4, 1.4, 1.8]}, "seebeck_mass_in_electron_masses": {"300 K": [1.2, 1.2, 1.4, 1.9], "600 K": [null, null, 1.6, 1.7], "900 K": [1.6, 1.6, 1.6, 1.5]}, "highest_power_factor_over_relaxation_time_1e10_W_per_m_K2_s": {"300 K": 8.6, "600 K": null, "900 K": 22}, "doping_at_that_power_factor_per_cm3": {"300 K": 4e+20, "600 K": null, "900 K": 8e+20}, "seebeck_coefficient_at_that_power_factor_microvolt_per_K": {"300 K": 92, "600 K": null, "900 K": 129}, "with_a_coefficient_of_at_least_100_microvolt_per_K": {"highest_power_factor_over_relaxation_time_1e10_W_per_m_K2_s": {"300 K": 8.5}, "doping_at_that_power_factor_per_cm3": {"300 K": 3e+20}, "seebeck_coefficient_at_that_power_factor_microvolt_per_K": {"300 K": 101}}, "gap_of_these_bands_eV": 0.29}, "ground_state": {"method": "r²SCAN+rVV10", "program": "dft", "energy_above_hull_meV_per_atom": 0, "magnetic_order": "none"}, "notes_on_the_results": {"notes": ["The undoped crystal's own electrons and holes change the coefficient by 10 μV/K or more up to 10¹⁸ per cm³ at 300 K, up to 10²⁰ at 600 K and up to 10²⁰ at 900 K, and the second set's often at heavier doping and lower temperature too. Those values, of which some even have their sign reversed, hang on the gap, and on giving electrons and holes the same relaxation time. r²SCAN usually makes a gap too narrow. HSE06 gives these bands a gap of 0.52 eV.", "The bands have a gap of 0.29 eV, against a gap of 0.31 eV without spin–orbit coupling.", "Within 0.3 eV of their top, the valence bands have maxima at a point near k = (0, 0, 0.35) (2 valleys) and at the zone-boundary point k = (0.5, 0, 0) (one valley, 0.20 eV lower). Here k is in the reciprocal axes of the conventional cell. Valleys with a barrier of under 15 meV between them count as one. Where two bands cross, the interpolation can make the crossing look like a valley.", "The sums count the calculated bands' states within 1.2 eV of the band edges, with BoltzTraP2's limit on the Fermi function's argument (fd._FD_XMAX) set to 60. For the second set, our script finds the mean squared velocity at each energy in bins of 0.005 meV, on up to eight randomly shifted k-meshes.", "BoltzTraP2 interpolated the bands from 2,090 k-points that symmetry leaves distinct, and misses further points near the edges by about 2 meV. The crystal's lattice planes lie up to 8.4 Å apart, so each k-point near a band edge was put on a line of 12 across the zone, at right angles to those planes. As a check, the sums were repeated with lines of half as many, and with a Fourier series that is smoother from one line to the next, and on a coarser mesh of the interpolated bands, each time with other random shifts. That changes the given tables of Seebeck coefficients and conductivities by 5% or less, with a coefficient's size taken as at least 86 μV/K and at most 500. Any that it changes by over 5%, or doesn't give, is null, as is an axis's coefficient wherever its conductivity is. So is any mass or power factor that rests on one, or itself changes by over 10%, or whose best doping isn't settled.", "The highest power factor is sought among the dopings of 10¹⁷ to 10²¹ per cm³ that give the coefficient the carriers' own sign, and leave the Fermi level within 0.5 eV of the gap. At 300 K its coefficient is under 100 μV/K in size, so the carriers' own conduction of heat would leave a poor thermoelectric.", "The remaining notes are on the crystal's structure and ground state.", "In r²SCAN+rVV10, a gap as narrow as this crystal's is often half the real one, or less."]}, "run_times": {"this_property": ["r²SCAN single point (18 atoms, 16 k-points): 17 s on 4 vCPUs (AMD EPYC).", "r²SCAN single point (18 atoms, 72 k-points): 12 s on 16 vCPUs (AMD EPYC).", "r²SCAN single point with band energies, 6 runs (18 atoms, 40 k-points): from 12 s (bands at 17 k-points) to 36 s (bands at 114 k-points) on 16 vCPUs (AMD EPYC), summing to 1.9 min.", "r²SCAN+SOC single point with band energies, 6 runs (18 atoms, 36 k-points): from 29 s (bands at 26 k-points) to 3.4 min (bands at 130 k-points) on 16 vCPUs, summing to 14 min.", "r²SCAN+SOC single point with band energies, 9 runs (18 atoms, 36 k-points, bands at 171 k-points): 4.8 to 13 min each on 16 vCPUs (Intel Xeon), summing to 77 min.", "BoltzTraP2, band interpolation and Boltzmann transport, 4 runs (18 atoms, 11 bands): from 25 s to 91 s (both of those: 2,090 irreducible k-points) on 4 vCPUs (Intel Xeon), summing to 3.4 min.", "BoltzTraP2, band interpolation and search for valleys (18 atoms, 11 bands, 557 irreducible k-points): 8 s on 4 vCPUs (AMD EPYC).", "Together these used 25 vCPU-hours."]}}